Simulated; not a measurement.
{"material": "C2/m Al₂O₃(100) on Fm-3m Na₂O(110)", "family": "junctions of semiconductors and insulators", "design": {"substrate": "Na2O", "film": "Al2O3 C2/m", "fit": 1}, "method": "One abrupt interface between two stoichiometric slabs in vacuum, at 0 K, with the film strained to the substrate. Indices are on the axes of each space group's standard setting. Each crystal was relaxed beforehand in r²SCAN+rVV10 in VASP. The learned potential PET-MAD ranked its faces and endings, and with D3 chose the arrangement, and but for magnetic metals and some other magnets set the film's thinning and inner displacements and each slab's far face, which DFT holds as they are. r²SCAN+rVV10 in our DFT code (PAW, 480 eV, dipole correction) relaxed up to 6 Å on each side of the interface, and the same atoms of each slab alone, for up to three pairs of endings. The values are those of the pair with the highest work of separation less the cost of its two cuts, which is the potential's less what the bare slabs gain in DFT. Band edges are those of the unstrained bulk crystals in HSE06, plus any spin–orbit shift from r²SCAN in VASP, lined up by the atoms' potentials in each slab's middle, and followed to the interface along any field there.", "check_against_measurements": {"summary": "The valence offsets were compared with published measurements on 103 pairs, whatever face was measured, and the conduction offsets on 40, many of them derived from measured gaps. They were 0.91 and 0.93 eV off (root mean square). Half of the valence offsets were within 0.38 eV, but 19 missed by over 1 eV, and the worst by 3.9 eV. Sorted afterwards, those with a face that is said to be made neutral by a partly filled plane, or with a warning of a field, did no better than predicting no change, and those with a gap of over 6 eV were about 1.2 eV off. The work and the dipole are unchecked. About a fifth of the library was added after this comparison: most of its magnets, ordered alloys and semimetals, every crystal of over 24 atoms, and those with Pr, Nd or a noble gas.", "properties": {"valence offset": {"bar": "missed, with a mean error in a change of 0.92 eV, against a bar of 0.35 and 1.76 for predicting no change", "least_change_taken_as_resolved": "0.95 eV"}, "conduction offset": {"bar": "missed, with a mean error in a change of 0.70 eV, against a bar of 0.35 and 1.42 for predicting no change", "least_change_taken_as_resolved": "0.95 eV"}}}, "known_limit": "Our DFT code often warns that a k-mesh, which is shifted off Γ, lacks the crystal's symmetry. For 107 bulk crystals with that warning, the HSE06 gaps were within 0.1 eV of VASP's. Its effect on the slabs is untested.", "warnings": ["Nothing tests how far the two crystals would react in time, or whether this interface could be grown. Other faces, endings or oxygen contents can give very different values."], "substrate": {"formula": "Na2O", "space_group": "Fm-3m", "lattice_lengths_A": [5.461, 5.461, 5.461], "face": "(110)", "cells_in_the_ending": 1, "outer_planes_before_relaxing": "Na₂O, Na₂O at 1.9 Å", "on_the_relaxed_bare_face": "each element's outermost atom lies at a depth of 0.0 Å for Na and 0.2 Å for O", "hse06_gap_eV": 3.59, "r2scan_rvv10_gap_without_spin_orbit_coupling_eV": 2.64, "spin_orbit_coupling_included": false, "bare_ionisation_energy_eV": 4.77, "bare_electron_affinity_eV": 1.18}, "film": {"formula": "Al2O3", "space_group": "C2/m", "lattice_lengths_A": [11.754, 2.903, 5.61], "face": "(100)", "cells_in_the_ending": 1, "outer_planes_before_relaxing": "AlO₂, Al at 0.9 Å, O₂ at 2.0 Å", "on_the_relaxed_bare_face": "each element's outermost atom lies at a depth of 0.0 Å for O and 0.2 Å for Al", "note": "The lattice lengths are the unstrained crystal's, and the bare levels the strained film's.", "hse06_gap_eV": 6.64, "r2scan_rvv10_gap_without_spin_orbit_coupling_eV": 5.57, "spin_orbit_coupling_included": false, "bare_ionisation_energy_eV": 7.96, "bare_electron_affinity_eV": 1.32}, "fit": "4 cells of Al₂O₃(100) on 3 of Na₂O(110), with [001] along [001], in 63.3 Å² and 250 atoms; the film is strained by −0.2% and −2.6% in the plane and +1.7% along its normal", "values": {"valence_offset_eV": 0.34, "conduction_offset_eV": 3.39, "work_of_separation_J_per_m2": 1.22, "shortest_distance_across_A": 1.96, "interface_dipole_eV": 3.53, "alignment": "staggered (type II), with the lower conduction edge in Na₂O and the higher valence edge in Al₂O₃"}, "standard_errors": {}, "definitions": {"valence_offset_eV": "The film's valence edge less the substrate's.", "conduction_offset_eV": "The film's conduction edge less the substrate's.", "work_of_separation_J_per_m2": "The energy to part the interface into two relaxed slabs, with the film still strained.", "shortest_distance_across_A": "The shortest distance between an atom of the substrate and one of the film.", "interface_dipole_eV": "How far joining raises the film's levels against the substrate's, from where a common vacuum level puts them."}, "search": ["the learned potential PET-MAD, with D3's dispersion, relaxed 32 placings, and has a work of separation of 1.41 J/m² for this one", "Na₂O ends, before relaxing and in one cell of its face, in Na₂O, Na₂O at 1.9 Å", "Al₂O₃ ends, before relaxing and in one cell of its face, in AlO₂, Al at 0.9 Å, O₂ at 2.0 Å"], "other_endings": [], "bonding": "shortest distance across 1.96 Å (Al–O, the film's atom first); contacts within 1.17 times their covalent radii and 0.7 Å of both atoms' shortest: Al–O 4.7 per nm² at 1.96–1.99 Å, O–Na 12.6 per nm² at 2.15–2.57 Å, Al–Na 3.2 per nm² at 2.80–2.83 Å", "structure": {"cell_A": [[0.0, 5.461, 0.0], [-11.585, 0.0, 0.0], [0.0, 0.0, 56.0]], "symbols": "Na Na O Na Na O Na Na O Na Na O Na Na O Na Na O Na Na O Na Na O Na Na O Na Na O Na Na O Na Na O Na Na O Na Na O Na Na O Na Na O Na Na O Na Na O Na Na O Na Na O Na Na O Na Na O Na Na O Na Na O Na Na O Na Na O Na Na O Na Na O Na Na O Na Na O O O Al Al O O Al Al O O O O Al Al O O Al Al O O O O Al Al O O Al Al O O O O Al Al O O Al Al O O O O Al Al O O Al Al O O O O Al Al O O Al Al O O O O Al Al O O Al Al O O O O Al Al O O Al Al O O O O Al Al O O Al Al O O O O Al Al O O Al Al O O O O Al Al O O Al Al O O O O Al Al O O Al Al O O O O Al Al O O Al Al O O O O Al Al O O Al Al O O O O Al Al O O Al Al O O O O Al Al O O Al Al O O", "substrate_atoms": 90, "positions_from_the_learned_potential_A": [[-7.72, 3.99, 7.6], [-7.72, 1.46, 7.6], [-5.79, 2.73, 7.76], [-5.79, 1.36, 9.58], [-5.79, 4.1, 9.58], [-7.72, 5.46, 9.49], [-7.72, 4.09, 11.49], [-7.72, 1.37, 11.49], [-5.79, 2.73, 11.5], [-5.79, 1.37, 13.41], [-5.79, 4.1, 13.41], [-7.72, 0.0, 13.41], [-7.72, 4.1, 15.34], [-7.72, 1.37, 15.34], [-5.79, 2.73, 15.34], [-5.79, 1.37, 17.27], [-5.79, 4.1, 17.27], [-7.72, 0.0, 17.27], [-7.72, 4.1, 19.2], [-7.72, 1.37, 19.2], [-5.79, 2.73, 19.2], [-5.79, 1.37, 21.17], [-5.81, 4.09, 21.17], [-7.71, 0.01, 21.18], [-7.71, 4.13, 23.19], [-7.83, 1.38, 23.07], [-5.79, 2.73, 23.23], [-6.15, 1.44, 25.17], [-5.43, 4.04, 25.13], [-8.16, 0.09, 25.01], [-3.86, 3.99, 7.6], [-3.86, 1.46, 7.6], [-1.93, 2.73, 7.76], [-1.93, 1.36, 9.58], [-1.93, 4.1, 9.58], [-3.86, 5.46, 9.49], [-3.86, 4.09, 11.49], [-3.86, 1.37, 11.49], [-1.93, 2.73, 11.5], [-1.93, 1.37, 13.41], [-1.93, 4.1, 13.41], [-3.86, 0.0, 13.41], [-3.86, 4.1, 15.34], [-3.86, 1.37, 15.34], [-1.93, 2.73, 15.34], [-1.93, 1.37, 17.27], [-1.93, 4.1, 17.27], [-3.86, 0.0, 17.27], [-3.86, 4.1, 19.2], [-3.86, 1.37, 19.2], [-1.93, 2.73, 19.2], [-1.98, 1.36, 21.09], [-1.95, 4.09, 21.06], [-3.88, 5.45, 21.18], [-3.77, 4.07, 23.04], [-3.88, 1.32, 23.19], [-1.89, 2.71, 22.96], [-1.77, 1.37, 24.81], [-1.71, 4.01, 24.81], [-3.43, 5.37, 25.01], [-11.58, 3.99, 7.6], [-11.58, 1.46, 7.6], [-9.65, 2.73, 7.76], [-9.65, 1.36, 9.58], [-9.65, 4.1, 9.58], [-11.58, 5.46, 9.49], [-0.0, 4.09, 11.49], [-11.58, 1.37, 11.49], [-9.65, 2.73, 11.5], [-9.65, 1.37, 13.41], [-9.65, 4.1, 13.41], [0.0, 0.0, 13.41], [0.0, 4.1, 15.34], [0.0, 1.37, 15.34], [-9.65, 2.73, 15.34], [-9.65, 1.37, 17.27], [-9.65, 4.1, 17.27], [0.0, 0.0, 17.27], [0.0, 4.1, 19.2], [0.0, 1.37, 19.2], [-9.65, 2.73, 19.2], [-9.64, 1.37, 21.07], [-9.61, 4.11, 21.09], [-11.58, 5.46, 21.08], [-0.01, 4.09, 22.88], [-11.58, 1.35, 22.9], [-9.7, 2.75, 22.97], [-9.88, 1.48, 24.85], [-9.82, 4.12, 24.77], [-0.01, 0.0, 24.93], [-5.8, 5.24, 48.4], [-5.8, 2.84, 48.37], [-4.36, 4.04, 48.14], [-5.8, 1.3, 47.5], [-4.36, 1.28, 46.48], [-4.35, 4.06, 46.32], [-5.8, 4.03, 45.35], [-4.35, 1.38, 44.58], [-5.8, 2.52, 44.51], [-5.8, 0.05, 44.39], [-4.35, 1.2, 42.63], [-7.25, 4.18, 42.48], [-5.8, 5.33, 42.46], [-4.35, 2.67, 41.62], [-5.8, 2.63, 40.64], [-5.8, 0.0, 40.59], [-4.35, 5.42, 39.6], [-5.8, 2.76, 38.76], [-4.35, 3.92, 38.74], [-7.25, 1.43, 38.59], [-5.8, 2.59, 36.83], [-5.8, 0.1, 36.68], [-4.35, 1.26, 36.66], [-5.8, 4.06, 35.82], [-4.35, 4.02, 34.84], [-4.35, 1.39, 34.79], [-5.8, 1.35, 33.8], [-4.35, 4.15, 32.97], [-5.8, 5.3, 32.94], [-5.8, 2.82, 32.8], [-4.33, 3.95, 31.07], [-7.28, 1.49, 30.95], [-5.8, 2.62, 30.91], [-4.28, 5.44, 30.12], [-5.8, 5.41, 29.28], [-5.8, 2.74, 29.08], [-7.24, 2.73, 28.08], [-5.8, 5.43, 27.55], [-7.13, 1.22, 27.18], [-7.1, 4.17, 27.06], [-8.7, 5.24, 48.4], [-8.7, 2.84, 48.37], [-7.25, 4.04, 48.14], [-8.7, 1.3, 47.5], [-7.25, 1.28, 46.48], [-7.25, 4.06, 46.32], [-8.7, 4.03, 45.35], [-7.25, 1.38, 44.58], [-8.7, 2.52, 44.51], [-8.7, 0.05, 44.39], [-7.25, 1.2, 42.63], [-10.15, 4.18, 42.48], [-8.7, 5.33, 42.46], [-7.25, 2.67, 41.62], [-8.7, 2.63, 40.64], [-8.7, 0.0, 40.59], [-7.25, 5.42, 39.6], [-8.7, 2.76, 38.76], [-7.25, 3.92, 38.74], [-10.15, 1.43, 38.59], [-8.7, 2.59, 36.83], [-8.7, 0.1, 36.68], [-7.25, 1.26, 36.66], [-8.7, 4.06, 35.82], [-7.25, 4.02, 34.84], [-7.25, 1.39, 34.79], [-8.7, 1.35, 33.8], [-7.25, 4.15, 32.97], [-8.7, 5.3, 32.94], [-8.7, 2.82, 32.8], [-7.28, 3.96, 31.07], [-10.16, 1.45, 30.84], [-8.73, 2.63, 30.87], [-7.33, 5.44, 30.12], [-8.66, 5.4, 28.99], [-8.71, 2.74, 28.99], [-10.13, 2.71, 27.95], [-8.56, 5.45, 26.9], [-10.08, 1.23, 26.99], [-10.06, 4.16, 26.92], [-0.01, 5.24, 48.4], [-0.01, 2.84, 48.37], [-10.15, 4.04, 48.14], [-0.01, 1.3, 47.5], [-10.15, 1.28, 46.48], [-10.15, 4.06, 46.32], [-0.01, 4.03, 45.35], [-10.15, 1.38, 44.58], [-0.01, 2.52, 44.51], [-0.01, 0.05, 44.39], [-10.15, 1.2, 42.63], [-1.46, 4.18, 42.48], [-0.01, 5.33, 42.46], [-10.15, 2.67, 41.62], [-0.01, 2.63, 40.64], [-0.01, 0.0, 40.59], [-10.15, 5.42, 39.6], [-0.01, 2.76, 38.76], [-10.15, 3.92, 38.74], [-1.46, 1.43, 38.59], [-0.01, 2.59, 36.83], [-0.01, 0.1, 36.68], [-10.15, 1.26, 36.66], [-0.01, 4.06, 35.82], [-10.15, 4.02, 34.84], [-10.15, 1.39, 34.79], [-0.01, 1.35, 33.8], [-10.15, 4.15, 32.97], [-0.01, 5.3, 32.94], [-0.01, 2.82, 32.8], [-10.16, 3.98, 30.99], [-1.44, 1.45, 30.85], [-0.01, 2.62, 30.82], [-10.16, 5.42, 29.9], [-0.01, 5.4, 28.89], [-0.01, 2.73, 28.91], [-1.47, 2.7, 27.94], [-0.01, 5.43, 26.86], [-1.54, 1.23, 26.96], [-1.52, 4.16, 26.95], [-2.91, 5.24, 48.4], [-2.91, 2.84, 48.37], [-1.46, 4.04, 48.14], [-2.91, 1.3, 47.5], [-1.46, 1.28, 46.48], [-1.46, 4.06, 46.32], [-2.91, 4.03, 45.35], [-1.46, 1.38, 44.58], [-2.91, 2.52, 44.51], [-2.91, 0.05, 44.39], [-1.46, 1.2, 42.63], [-4.35, 4.18, 42.48], [-2.91, 5.33, 42.46], [-1.46, 2.67, 41.62], [-2.91, 2.63, 40.64], [-2.91, 0.0, 40.59], [-1.46, 5.42, 39.6], [-2.91, 2.76, 38.76], [-1.46, 3.92, 38.74], [-4.35, 1.43, 38.59], [-2.91, 2.59, 36.83], [-2.91, 0.1, 36.68], [-1.46, 1.26, 36.66], [-2.91, 4.06, 35.82], [-1.46, 4.02, 34.84], [-1.46, 1.39, 34.79], [-2.91, 1.35, 33.8], [-1.46, 4.15, 32.97], [-2.91, 5.3, 32.94], [-2.91, 2.82, 32.8], [-1.45, 3.97, 30.99], [-4.32, 1.49, 30.95], [-2.87, 2.63, 30.87], [-1.45, 5.42, 29.9], [-2.94, 5.42, 28.99], [-2.89, 2.72, 28.99], [-4.36, 2.69, 28.08], [-3.04, 5.42, 26.9], [-4.5, 1.23, 27.1], [-4.47, 4.18, 27.14]], "relaxed_positions_A": [[-7.72, 3.99, 7.6], [-7.72, 1.46, 7.6], [-5.79, 2.73, 7.76], [-5.79, 1.36, 9.58], [-5.79, 4.1, 9.58], [-7.72, 5.46, 9.49], [-7.72, 4.09, 11.49], [-7.72, 1.37, 11.49], [-5.79, 2.73, 11.5], [-5.79, 1.37, 13.41], [-5.79, 4.1, 13.41], [-7.72, 0.0, 13.41], [-7.72, 4.1, 15.34], [-7.72, 1.37, 15.34], [-5.79, 2.73, 15.34], [-5.79, 1.37, 17.27], [-5.79, 4.1, 17.27], [-7.72, 0.0, 17.27], [-7.72, 4.1, 19.2], [-7.72, 1.37, 19.2], [-5.79, 2.73, 19.2], [-5.78, 1.37, 21.2], [-5.81, 4.09, 21.19], [-7.71, 0.01, 21.17], [-7.71, 4.13, 23.23], [-7.82, 1.38, 23.09], [-5.8, 2.73, 23.23], [-6.19, 1.47, 25.22], [-5.42, 4.05, 25.17], [-8.15, 0.09, 25.04], [-3.86, 3.99, 7.6], [-3.86, 1.46, 7.6], [-1.93, 2.73, 7.76], [-1.93, 1.36, 9.58], [-1.93, 4.1, 9.58], [-3.86, 5.46, 9.49], [-3.86, 4.09, 11.49], [-3.86, 1.37, 11.49], [-1.93, 2.73, 11.5], [-1.93, 1.37, 13.41], [-1.93, 4.1, 13.41], [-3.86, 0.0, 13.41], [-3.86, 4.1, 15.34], [-3.86, 1.37, 15.34], [-1.93, 2.73, 15.34], [-1.93, 1.37, 17.27], [-1.93, 4.1, 17.27], [-3.86, 0.0, 17.27], [-3.86, 4.1, 19.2], [-3.86, 1.37, 19.2], [-1.93, 2.73, 19.2], [-1.98, 1.35, 21.12], [-1.94, 4.09, 21.09], [-3.88, 5.45, 21.17], [-3.76, 4.08, 23.08], [-3.88, 1.34, 23.24], [-1.89, 2.71, 22.98], [-1.78, 1.38, 24.86], [-1.72, 4.01, 24.86], [-3.43, 5.37, 25.04], [-11.58, 3.99, 7.6], [-11.58, 1.46, 7.6], [-9.65, 2.73, 7.76], [-9.65, 1.36, 9.58], [-9.65, 4.1, 9.58], [-11.58, 5.46, 9.49], [-0.0, 4.09, 11.49], [-11.58, 1.37, 11.49], [-9.65, 2.73, 11.5], [-9.65, 1.37, 13.41], [-9.65, 4.1, 13.41], [0.0, 0.0, 13.41], [0.0, 4.1, 15.34], [0.0, 1.37, 15.34], [-9.65, 2.73, 15.34], [-9.65, 1.37, 17.27], [-9.65, 4.1, 17.27], [0.0, 0.0, 17.27], [0.0, 4.1, 19.2], [0.0, 1.37, 19.2], [-9.65, 2.73, 19.2], [-9.65, 1.37, 21.09], [-9.6, 4.11, 21.12], [-11.59, 5.46, 21.09], [-0.01, 4.1, 22.93], [-11.58, 1.34, 22.95], [-9.7, 2.75, 22.99], [-9.87, 1.49, 24.91], [-9.82, 4.12, 24.82], [-0.0, 0.01, 24.96], [-5.8, 5.24, 48.45], [-5.8, 2.84, 48.43], [-4.35, 4.04, 48.2], [-5.8, 1.3, 47.55], [-4.35, 1.28, 46.53], [-4.35, 4.07, 46.37], [-5.8, 4.03, 45.4], [-4.35, 1.38, 44.64], [-5.8, 2.52, 44.56], [-5.8, 0.05, 44.44], [-4.35, 1.2, 42.68], [-7.25, 4.18, 42.54], [-5.8, 5.33, 42.51], [-4.35, 2.67, 41.68], [-5.8, 2.63, 40.69], [-5.8, 0.0, 40.64], [-4.35, 5.42, 39.65], [-5.8, 2.76, 38.82], [-4.35, 3.92, 38.8], [-7.25, 1.43, 38.65], [-5.8, 2.59, 36.88], [-5.8, 0.11, 36.74], [-4.35, 1.26, 36.71], [-5.8, 4.06, 35.88], [-4.35, 4.02, 34.89], [-4.35, 1.39, 34.84], [-5.8, 1.35, 33.85], [-4.35, 4.15, 33.02], [-5.8, 5.3, 33.0], [-5.8, 2.82, 32.85], [-4.32, 3.95, 31.11], [-7.28, 1.49, 30.99], [-5.8, 2.62, 30.96], [-4.28, 5.43, 30.16], [-5.8, 5.41, 29.31], [-5.8, 2.74, 29.12], [-7.23, 2.73, 28.13], [-5.8, 5.43, 27.58], [-7.14, 1.22, 27.22], [-7.1, 4.17, 27.11], [-8.7, 5.24, 48.45], [-8.7, 2.84, 48.43], [-7.25, 4.04, 48.2], [-8.7, 1.3, 47.55], [-7.25, 1.28, 46.53], [-7.25, 4.07, 46.37], [-8.69, 4.03, 45.4], [-7.25, 1.38, 44.64], [-8.69, 2.52, 44.56], [-8.69, 0.05, 44.44], [-7.25, 1.2, 42.68], [-10.14, 4.18, 42.54], [-8.69, 5.33, 42.51], [-7.25, 2.67, 41.68], [-8.69, 2.63, 40.69], [-8.69, 0.0, 40.64], [-7.25, 5.42, 39.65], [-8.69, 2.76, 38.82], [-7.25, 3.92, 38.8], [-10.14, 1.43, 38.65], [-8.69, 2.59, 36.88], [-8.69, 0.11, 36.74], [-7.25, 1.26, 36.71], [-8.69, 4.06, 35.88], [-7.25, 4.02, 34.89], [-7.25, 1.39, 34.84], [-8.69, 1.35, 33.85], [-7.25, 4.15, 33.02], [-8.69, 5.3, 33.0], [-8.69, 2.82, 32.85], [-7.27, 3.96, 31.11], [-10.16, 1.45, 30.88], [-8.72, 2.63, 30.92], [-7.32, 5.44, 30.16], [-8.66, 5.4, 29.03], [-8.71, 2.74, 29.03], [-10.12, 2.71, 28.0], [-8.56, 5.44, 26.98], [-10.08, 1.23, 27.04], [-10.06, 4.16, 26.97], [-0.01, 5.24, 48.45], [-0.01, 2.84, 48.43], [-10.14, 4.04, 48.2], [-0.01, 1.3, 47.55], [-10.14, 1.28, 46.53], [-10.14, 4.07, 46.37], [-0.01, 4.03, 45.4], [-10.14, 1.38, 44.64], [-0.01, 2.52, 44.56], [-0.01, 0.05, 44.44], [-10.14, 1.2, 42.68], [-1.45, 4.18, 42.54], [-0.01, 5.33, 42.51], [-10.14, 2.67, 41.68], [-0.01, 2.63, 40.69], [-0.01, 0.0, 40.64], [-10.14, 5.42, 39.65], [-0.01, 2.76, 38.82], [-10.14, 3.92, 38.8], [-1.45, 1.43, 38.65], [-0.01, 2.59, 36.88], [-0.01, 0.11, 36.74], [-10.14, 1.26, 36.71], [-0.01, 4.06, 35.88], [-10.14, 4.02, 34.89], [-10.14, 1.39, 34.84], [-0.01, 1.35, 33.85], [-10.14, 4.15, 33.02], [-0.01, 5.3, 33.0], [-0.01, 2.82, 32.85], [-10.15, 3.98, 31.04], [-1.44, 1.45, 30.89], [-0.01, 2.63, 30.87], [-10.15, 5.43, 29.95], [-0.01, 5.4, 28.93], [-0.01, 2.73, 28.96], [-1.47, 2.7, 28.0], [-0.0, 5.43, 26.92], [-1.54, 1.23, 27.01], [-1.52, 4.17, 27.0], [-2.9, 5.24, 48.45], [-2.9, 2.84, 48.43], [-1.46, 4.04, 48.2], [-2.9, 1.3, 47.55], [-1.46, 1.28, 46.53], [-1.45, 4.07, 46.37], [-2.9, 4.03, 45.4], [-1.45, 1.38, 44.64], [-2.9, 2.52, 44.56], [-2.9, 0.05, 44.44], [-1.45, 1.2, 42.68], [-4.35, 4.18, 42.54], [-2.9, 5.33, 42.51], [-1.45, 2.67, 41.68], [-2.9, 2.63, 40.69], [-2.9, 0.0, 40.64], [-1.45, 5.42, 39.65], [-2.9, 2.76, 38.82], [-1.45, 3.92, 38.8], [-4.35, 1.43, 38.65], [-2.9, 2.59, 36.88], [-2.9, 0.11, 36.74], [-1.45, 1.26, 36.71], [-2.9, 4.06, 35.88], [-1.45, 4.02, 34.89], [-1.45, 1.39, 34.84], [-2.9, 1.35, 33.85], [-1.45, 4.15, 33.02], [-2.9, 5.3, 33.0], [-2.9, 2.82, 32.85], [-1.44, 3.98, 31.03], [-4.32, 1.49, 30.99], [-2.87, 2.63, 30.92], [-1.44, 5.43, 29.95], [-2.94, 5.42, 29.03], [-2.89, 2.73, 29.03], [-4.36, 2.69, 28.12], [-3.04, 5.42, 26.98], [-4.49, 1.23, 27.14], [-4.46, 4.18, 27.18]], "largest_force_eV_per_A": 0.077}, "run_times": ["structure search with the learned potential PET-MAD and D3 (250 atoms): 997 s on 16 vCPUs (AMD EPYC).", "r²SCAN+rVV10 potentials and edges of a bulk crystal in our DFT code, 2 runs (3 to 10 atoms): 5 to 9 s each on 16 vCPUs (AMD EPYC, Intel Xeon).", "HSE06 band edges of a bulk crystal in our DFT code, 2 runs (3 to 10 atoms): 6 to 27 s each on 16 vCPUs (Intel Xeon).", "r²SCAN+rVV10 relaxation of a slab in our DFT code, 3 runs (90 to 250 atoms): 71 to 1,079 s each on 16 vCPUs (AMD EPYC).", "r²SCAN+rVV10 single point of a slab in our DFT code, 3 runs (90 to 250 atoms): 19 to 228 s each on 16 vCPUs (AMD EPYC)."]}